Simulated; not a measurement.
{"formula": "MgP2", "space_group": "P4_32_12", "property": "orbital make-up of the electronic states", "method": {"name": "r²SCAN, with Löwdin's projections of the states", "program": "our DFT code", "known_error": "In our tests on 61 crystals, our DFT code and VASP agreed within 0.05 eV on a centre and 1 point on a share nine times in ten, but another choice of orbitals often changes a share by 10 to 60% of itself, and typically moves a centre by 0.1 eV, or by 0.3 for an early metal's d and 0.7 for a metal's p."}, "notes": ["Our DFT code projects the states on free atoms' orbitals, made orthogonal by Löwdin's method, and our own script averages over energy, so counts and shares are approximate.", "A shell's centre is the mean energy of the middle 80% of its filled states, over all its element's atoms, and its marks are the means around their 10% and 90% points. Its count includes its share of the bonds, so a formally empty shell has one too.", "Energies are from the valence-band top, and states are counted down to −17 eV. A shell may have gaps between its marks, so its centre is a mean and needn't be a level. Weight in a distant band can pull a mark far out, and the centre too.", "The shares of the highest filled and the lowest empty state are means over any states that are degenerate with them. Those within 0.3 eV can differ, since a flatter band nearby can outweigh that state.", "The remaining notes are on the crystal's structure and ground state.", "The gap in r²SCAN is typically 20 to 30% too narrow, by our tests."], "caution": "Some of these results are doubtful; see the notes after them.", "structure": {"cell": {"a": 5.31, "c": 19.639}, "sites": [["Mg", "8b", 0.1256, 0.3535, 0.1991], ["P", "8b", 0.0191, 0.0225, 0.6272], ["P", "8b", 0.196, 0.7199, 0.436]], "relaxed_in": "r²SCAN", "starting_structure": "a guess, made by putting other elements into another crystal's structure, and relaxing or resizing it with learned potentials"}, "values": {"filled_shells": {"P 3p": {"electrons_per_atom": 3.9, "centre_eV": -2.85, "lower_mark_eV": -7.4, "upper_mark_eV": -0.5}}, "shares_within_0.3_eV_of_the_valence_band_top_percent": {"P 3p": 90, "the rest": 10}, "shares_within_0.3_eV_of_the_conduction_band_bottom_percent": {"P 3p": 55, "the rest": 45}, "shares_of_the_highest_filled_state_percent": {"P 3p": 91, "the rest": 9}, "shares_of_the_lowest_empty_state_percent": {"P 3p": 58, "the rest": 42}}, "ground_state": {"method": "r²SCAN", "program": "our DFT code", "energy_above_hull_meV_per_atom": 60, "magnetic_order": "none"}, "notes_on_the_results": {"notes": ["The rest of the states lies in shells that aren't named, such as most elements' outer s, or in no orbital, as between the atoms. At the conduction-band bottom it is so large that the named shells are a poor description. Most metals' empty p shells aren't projected on, so their neighbours' counts and shares take in part of that weight."]}, "run_times": {"this_property": ["Our DFT code, r²SCAN single point with density of states (24 atoms, 75 k-points, 363-point k-mesh for the density of states): 32 s on 16 vCPUs (AMD EPYC)."]}}